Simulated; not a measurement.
{"series": "Wet etching by F⁻ with NH₄⁺, with 3 further water molecules: Si–OH, with OH or F on the centre", "what_changes": "the number of F groups on the centre", "about": "These values are gathered from the members' own records, and the series may have further members that aren't given here. A pair of members is compared in the methods that have both. The methods disagree on it if two put it in opposite orders, each by more than any stated margin, and it's otherwise too close to tell if one is within that margin. Signs are counted likewise. A percentage is null where the mean size is within the margin. Agreement between methods doesn't show that they're right.", "quantities": [{"quantity": "the free-energy barrier at 25 °C, in kJ/mol, as the largest rise from the separate reactants, their complex or an intermediate", "methods_and_checks": ["Each cluster is a free molecule, whose name gives the bond that breaks after a dash, or as atoms 1 and 2 of its SMILES, and one step's rate isn't a film's etch rate. The functionals' values are def2-TZVPD single points by PySCF 2.15.1, in SMD water unless another continuum is named, on B3LYP-D4's structures, which a learned potential proposed, and with B3LYP-D4's vibrations. Any CCSD(T) is Psi4 1.11's DLPNO, with MP2's correction to the basis limit and ωB97M-V's solvation. The separate reactants are the cluster alone, and the etchant with its waters, each at 1 mol/L but for water, which is pure. Every method's barrier is along the path whose top is the lowest found by ωB97M-V, though it may start from a minimum beside that path, and every method's highest free energy is on that same path, which needn't be the lowest by the other methods. These calculations missed their check against measurements. ωB97M-V's barriers are 13 kJ/mol (17%) off on average for molecules in water, and order 49 of 53 clearly different pairs rightly, but its differences are about as far off as the measured ones are large. Against films' etch rates it's 27 kJ/mol (30%) off for Si, Ge and their compounds, and 44 (54%) too low for metals' oxides. It orders only 24 of 35 clear pairs of films rightly, and wrongly makes nitride faster than silica in dilute HF, and Ge slower than Si in H₂O₂.", "The etchant's parts start together, and the cost of bringing them together from a dilute bath is left out."], "members": [{"member": "Si(OH)₃–OH", "note": "Associative. Its zero leaves out the coming together of F⁻ and NH₄⁺ from a dilute bath, whose free energy is −6 kJ/mol by ωB97M-V at 1 mol/L, from three waters round each. Its record lists a doubt.", "ωB97M-V": 62.6, "PBE0-D3(BJ)": 66.3, "r²SCAN-D4": 60.6, "LC-ωPBE-D3(BJ)": 76.4, "CCSD(T)": 65.1, "ωB97M-V in C-PCM": 51.1}, {"member": "Si(OH)₂F–OH", "note": "Associative. Its zero leaves out the coming together of F⁻ and NH₄⁺ from a dilute bath, whose free energy is −6 kJ/mol by ωB97M-V at 1 mol/L, from three waters round each. Its record lists a doubt.", "ωB97M-V": 58.7, "PBE0-D3(BJ)": 58.9, "r²SCAN-D4": 51.6, "LC-ωPBE-D3(BJ)": 69.5, "CCSD(T)": 62.3, "ωB97M-V in C-PCM": 46.3}, {"member": "Si(OH)F₂–OH", "note": "Associative. Its zero leaves out the coming together of F⁻ and NH₄⁺ from a dilute bath, whose free energy is −6 kJ/mol by ωB97M-V at 1 mol/L, from three waters round each.", "ωB97M-V": 55.5, "PBE0-D3(BJ)": 50.2, "r²SCAN-D4": 45.6, "LC-ωPBE-D3(BJ)": 58.3, "CCSD(T)": 58.4, "ωB97M-V in C-PCM": 54.3}], "agreement": {"margin": 4.0, "all methods": {"on_each_member's_sign": {"agree": 3, "disagree": 0}, "on_each_pair's_order": {"agree": 0, "disagree": 1, "too_close_to_tell": 2}}, "PBE0-D3(BJ) against ωB97M-V": {"on_each_member's_sign": {"agree": 3, "disagree": 0}, "on_each_pair's_order": {"agree": 1, "disagree": 0, "too_close_to_tell": 2}, "mean_difference": -0.467, "mean_absolute_difference_as_percent_of_the_mean_size": 5.2, "mean_absolute_difference_in_changes_between_members_as_percent_of_their_mean_size": 126.8}, "r²SCAN-D4 against ωB97M-V": {"on_each_member's_sign": {"agree": 3, "disagree": 0}, "on_each_pair's_order": {"agree": 1, "disagree": 0, "too_close_to_tell": 2}, "mean_difference": -6.33, "mean_absolute_difference_as_percent_of_the_mean_size": 10.7, "mean_absolute_difference_in_changes_between_members_as_percent_of_their_mean_size": 111.3}, "LC-ωPBE-D3(BJ) against ωB97M-V": {"on_each_member's_sign": {"agree": 3, "disagree": 0}, "on_each_pair's_order": {"agree": 1, "disagree": 0, "too_close_to_tell": 2}, "mean_difference": 9.13, "mean_absolute_difference_as_percent_of_the_mean_size": 15.5, "mean_absolute_difference_in_changes_between_members_as_percent_of_their_mean_size": 154.9}, "CCSD(T) against ωB97M-V": {"on_each_member's_sign": {"agree": 3, "disagree": 0}, "on_each_pair's_order": {"agree": 1, "disagree": 0, "too_close_to_tell": 2}, "mean_difference": 3.0, "mean_absolute_difference_as_percent_of_the_mean_size": 5.1, "mean_absolute_difference_in_changes_between_members_as_percent_of_their_mean_size": 15.5}, "ωB97M-V in C-PCM against ωB97M-V": {"on_each_member's_sign": {"agree": 3, "disagree": 0}, "on_each_pair's_order": {"agree": 0, "disagree": 0, "too_close_to_tell": 3}, "mean_difference": -8.37, "mean_absolute_difference_as_percent_of_the_mean_size": 14.2, "mean_absolute_difference_in_changes_between_members_as_percent_of_their_mean_size": 157.7}}}, {"quantity": "the path's highest free energy above the separate reactants at 25 °C, in kJ/mol", "methods_and_checks": ["Each cluster is a free molecule, whose name gives the bond that breaks after a dash, or as atoms 1 and 2 of its SMILES, and one step's rate isn't a film's etch rate. The functionals' values are def2-TZVPD single points by PySCF 2.15.1, in SMD water unless another continuum is named, on B3LYP-D4's structures, which a learned potential proposed, and with B3LYP-D4's vibrations. Any CCSD(T) is Psi4 1.11's DLPNO, with MP2's correction to the basis limit and ωB97M-V's solvation. The separate reactants are the cluster alone, and the etchant with its waters, each at 1 mol/L but for water, which is pure. Every method's barrier is along the path whose top is the lowest found by ωB97M-V, though it may start from a minimum beside that path, and every method's highest free energy is on that same path, which needn't be the lowest by the other methods. These calculations missed their check against measurements. ωB97M-V's barriers are 13 kJ/mol (17%) off on average for molecules in water, and order 49 of 53 clearly different pairs rightly, but its differences are about as far off as the measured ones are large. Against films' etch rates it's 27 kJ/mol (30%) off for Si, Ge and their compounds, and 44 (54%) too low for metals' oxides. It orders only 24 of 35 clear pairs of films rightly, and wrongly makes nitride faster than silica in dilute HF, and Ge slower than Si in H₂O₂.", "The etchant's parts start together, and the cost of bringing them together from a dilute bath is left out."], "members": [{"member": "Si(OH)₃–OH", "ωB97M-V": 62.6, "PBE0-D3(BJ)": 66.3, "r²SCAN-D4": 60.6, "LC-ωPBE-D3(BJ)": 76.4, "CCSD(T)": 65.1, "ωB97M-V in C-PCM": 51.1}, {"member": "Si(OH)₂F–OH", "ωB97M-V": 58.7, "PBE0-D3(BJ)": 58.9, "r²SCAN-D4": 51.6, "LC-ωPBE-D3(BJ)": 69.5, "CCSD(T)": 62.3, "ωB97M-V in C-PCM": 46.3}, {"member": "Si(OH)F₂–OH", "ωB97M-V": 52.5, "PBE0-D3(BJ)": 48.5, "r²SCAN-D4": 41.1, "LC-ωPBE-D3(BJ)": 58.3, "CCSD(T)": 58.4, "ωB97M-V in C-PCM": 41.5}], "agreement": {"margin": 4.0, "all methods": {"on_each_member's_sign": {"agree": 3, "disagree": 0}, "on_each_pair's_order": {"agree": 1, "disagree": 0, "too_close_to_tell": 2}}, "PBE0-D3(BJ) against ωB97M-V": {"on_each_member's_sign": {"agree": 3, "disagree": 0}, "on_each_pair's_order": {"agree": 2, "disagree": 0, "too_close_to_tell": 1}, "mean_difference": -0.0333, "mean_absolute_difference_as_percent_of_the_mean_size": 4.5, "mean_absolute_difference_in_changes_between_members_as_percent_of_their_mean_size": 76.2}, "r²SCAN-D4 against ωB97M-V": {"on_each_member's_sign": {"agree": 3, "disagree": 0}, "on_each_pair's_order": {"agree": 2, "disagree": 0, "too_close_to_tell": 1}, "mean_difference": -6.83, "mean_absolute_difference_as_percent_of_the_mean_size": 11.8, "mean_absolute_difference_in_changes_between_members_as_percent_of_their_mean_size": 93.1}, "LC-ωPBE-D3(BJ) against ωB97M-V": {"on_each_member's_sign": {"agree": 3, "disagree": 0}, "on_each_pair's_order": {"agree": 2, "disagree": 0, "too_close_to_tell": 1}, "mean_difference": 10.1, "mean_absolute_difference_as_percent_of_the_mean_size": 17.5, "mean_absolute_difference_in_changes_between_members_as_percent_of_their_mean_size": 79.2}, "CCSD(T) against ωB97M-V": {"on_each_member's_sign": {"agree": 3, "disagree": 0}, "on_each_pair's_order": {"agree": 1, "disagree": 0, "too_close_to_tell": 2}, "mean_difference": 4.0, "mean_absolute_difference_as_percent_of_the_mean_size": 6.9, "mean_absolute_difference_in_changes_between_members_as_percent_of_their_mean_size": 33.7}, "ωB97M-V in C-PCM against ωB97M-V": {"on_each_member's_sign": {"agree": 3, "disagree": 0}, "on_each_pair's_order": {"agree": 2, "disagree": 0, "too_close_to_tell": 1}, "mean_difference": -11.6, "mean_absolute_difference_as_percent_of_the_mean_size": 20.1, "mean_absolute_difference_in_changes_between_members_as_percent_of_their_mean_size": 13.9}}}]}